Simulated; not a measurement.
{"material": "Pm-3m Ti₃AlN(100) on Fm-3m PbTe(100)", "family": "metals on semiconductors and insulators", "design": {"substrate": "PbTe", "film": "Ti3AlN", "fit": 1}, "method": "One abrupt interface between two stoichiometric slabs in vacuum, at 0 K, with the film strained to the substrate. Indices are on the axes of each space group's standard setting. Each crystal was relaxed beforehand in r²SCAN+rVV10 in VASP. The learned potential PET-MAD ranked its faces and endings, and with D3 chose the arrangement, and but for magnetic metals and some other magnets set the film's thinning and inner displacements and each slab's far face, which DFT holds as they are. r²SCAN+rVV10 in our DFT code (PAW, 480 eV, dipole correction) relaxed up to 6 Å on each side of the interface, and the same atoms of each slab alone, for up to three pairs of endings. The values are those of the pair with the highest work of separation less the cost of its two cuts, which is the potential's. Band edges are those of the unstrained bulk crystals in HSE06, plus any spin–orbit shift, lined up by the atoms' potentials in each slab's middle, and followed to the interface along any field there. The spin–orbit shifts of PbTe are HSE06's own, on that build. They're how far the whole zone's edges move, against the mean potential, when the coupling is turned on.", "check_against_measurements": {"summary": "The barriers were compared with published measurements on 249 pairs, whatever face was measured and with a pair's two barriers related by its measured gap, and were 0.45 eV off for electrons and 0.53 for holes (root mean square), with the largest misses on wide gaps. Their differences between two substrates under one metal beat predicting none, though for electrons only narrowly without the gaps of over 5 eV, but those between two metals on one substrate didn't: they were 0.44 eV off against 0.38, though 70% of those measured at 0.2 eV or more had the right sign. The works were compared with those of 62 pairs, mostly from liquid drops on ceramics or glass and then raised by 28% (the median by which the solid metals' calculated surface energies exceed their liquids' measured surface tensions), and were 0.76 J/m² too high on average, most of all on nitrides, SiC and diamond, and their differences were worse than predicting none (1.04 against 0.54 J/m²). The dipole is unchecked. Where two metals' barriers were calculated to differ by 0.65 eV or more, the measured difference was typically a third of that, so a ranking of metals is the calculation's, and may not hold in real contacts. The 25 electron barriers that were calculated at 0.6 eV or less, with 1.5 eV or more for holes, were 0.5 eV too low on average. About a fifth of the library was added after this comparison: most of its magnets, ordered alloys and semimetals, every crystal of over 24 atoms, and those with Pr, Nd or a noble gas. Eleven electron barriers with those metals, seven of them Cr's, were then 0.77 eV off, or 0.43 without Cr on BN, which was 2.2 eV too low. Three more were stopped unfinished.", "properties": {"electron barrier": {"bar": "missed, with an error in a change of substrate of 0.63 eV, against a bar of 0.40 and 1.31 for predicting no change", "least_change_taken_as_resolved": "0.65 eV"}, "hole barrier": {"bar": "missed, with an error in a change of substrate of 0.80 eV, against a bar of 0.40 and 1.71 for predicting no change", "least_change_taken_as_resolved": "0.8 eV"}}, "failed": {"a barrier's change between two metals on one substrate": "an error of 0.44 eV, against a bar of 0.40 and 0.38 for predicting no change", "work of separation": "an error in a change of 1.04 J/m², against a bar of 0.45 and 0.54 for predicting no change"}}, "known_limit": "Against measurements of liquid metals on crystals with a gap, this method's works of separation did worse than predicting no change. They are those of ideal, clean faces, and can be many times the measured ones, above all on diamond, SiC and nitrides. Our DFT code often warns that a k-mesh, which is shifted off Γ, lacks the crystal's symmetry. For 107 bulk crystals with that warning, the HSE06 gaps were within 0.1 eV of VASP's. Its effect on the slabs is untested.", "warnings": ["Nothing tests how far the two crystals would react in time, or whether this interface could be grown. Other faces, endings or oxygen contents can give very different values."], "caution": "Some of these results are doubtful; see the notes after them.", "substrate": {"formula": "PbTe", "space_group": "Fm-3m", "lattice_lengths_A": [6.508, 6.508, 6.508], "face": "(100)", "cells_in_the_ending": 1, "outer_planes_before_relaxing": "PbTe, PbTe at 3.3 Å", "on_the_relaxed_bare_face": "each element's outermost atom lies at a depth of 0.0 Å for Te and 0.2 Å for Pb", "hse06_gap_eV": 0.2, "r2scan_rvv10_gap_without_spin_orbit_coupling_eV": 1.03, "spin_orbit_coupling_included": true, "bare_ionisation_energy_eV": 4.72, "bare_electron_affinity_eV": 4.52}, "film": {"formula": "Ti3AlN", "space_group": "Pm-3m", "lattice_lengths_A": [4.11, 4.11, 4.11], "face": "(100)", "cells_in_the_ending": 1, "outer_planes_before_relaxing": "TiAl, Ti₂N at 2.1 Å", "on_the_relaxed_bare_face": "each element's outermost atom lies at a depth of 0.0 Å for Ti, 0.0 Å for Al and 2.0 Å for N", "note": "The lattice lengths are the unstrained crystal's, and the bare levels the strained film's.", "bare_work_function_eV": 4.13}, "fit": "5 cells of Ti₃AlN(100) on 4 of PbTe(100), with [02-1] along [011], in 84.7 Å² and 131 atoms; the film is strained by +0.1% and +0.1% in the plane and +0.0% along its normal", "values": {"electron_barrier_eV": null, "hole_barrier_eV": null, "work_of_separation_J_per_m2": 1.39, "shortest_distance_across_A": 2.78, "interface_dipole_eV": null}, "standard_errors": {"work_of_separation_J_per_m2": 0.1, "electron_barrier_eV": null, "hole_barrier_eV": null, "interface_dipole_eV": null}, "definitions": {"electron_barrier_eV": "The substrate's conduction edge less the Fermi level.", "hole_barrier_eV": "The Fermi level less the substrate's valence edge.", "work_of_separation_J_per_m2": "The energy to part the interface into two relaxed slabs, with the film still strained.", "shortest_distance_across_A": "The shortest distance between an atom of the substrate and one of the film.", "interface_dipole_eV": "How far joining raises the film's levels against the substrate's, from where a common vacuum level puts them.", "standard_errors": "Rough allowances for tied endings, a field in a slab, charge in r²SCAN's bands or a semimetal's gap on the k-mesh. They aren't statistical, and leave out the method's own error."}, "search": ["the learned potential PET-MAD, with D3's dispersion, relaxed 32 placings of 2 pairs of endings, and has a work of separation of 1.49 J/m² for this one", "PbTe ends, before relaxing and in one cell of its face, in PbTe, PbTe at 3.3 Å", "Ti₃AlN ends, before relaxing and in one cell of its face, in TiAl, Ti₂N at 2.1 Å"], "other_endings": null, "bonding": "shortest distance across 2.78 Å (Ti–Te, the film's atom first); contacts within 1.17 times their covalent radii and 0.7 Å of both atoms' shortest: Ti–Te 9.4 per nm² at 2.78–3.13 Å, Al–Te 2.4 per nm² at 2.78 Å, Al–Pb 4.7 per nm² at 3.05–3.12 Å, Ti–Pb 7.1 per nm² at 3.14–3.51 Å", "structure": {"cell_A": [[9.203, 0.0, 0.0], [0.0, 9.203, 0.0], [0.0, 0.0, 46.08]], "symbols": "Pb Te Pb Te Pb Te Pb Te Pb Te Pb Te Pb Te Pb Te Pb Te Pb Te Pb Te Pb Te Pb Te Pb Te Pb Te Pb Te Pb Te Pb Te Pb Te Pb Te Pb Te Pb Te Pb Te Pb Te Pb Te Pb Te Pb Te Pb Te Ti Ti N Ti Al Ti Ti N Ti Al Ti Ti N Ti Al Ti Ti N Ti Al Ti Ti N Ti Al Ti Ti N Ti Al Ti Ti N Ti Al Ti Ti N Ti Al Ti Ti N Ti Al Ti Ti N Ti Al Ti Ti N Ti Al Ti Ti N Ti Al Ti Ti N Ti Al Ti Ti N Ti Al Ti Ti N Ti Al", "substrate_atoms": 56, "positions_from_the_learned_potential_A": [[9.2, 0.01, 7.09], [2.3, 2.3, 6.94], [2.3, 2.3, 10.06], [9.2, 9.2, 10.16], [0.0, 0.0, 13.45], [2.3, 2.3, 13.45], [2.3, 2.3, 16.71], [0.0, 0.0, 16.71], [0.0, 0.0, 19.96], [2.3, 2.3, 19.96], [2.32, 2.3, 23.17], [0.0, 0.0, 23.05], [2.3, 0.82, 26.24], [5.0, 2.59, 26.62], [9.2, 4.61, 7.09], [2.3, 6.9, 6.94], [2.3, 6.9, 10.06], [9.2, 4.6, 10.16], [0.0, 4.6, 13.45], [2.3, 6.9, 13.45], [2.3, 6.9, 16.71], [0.0, 4.6, 16.71], [0.0, 4.6, 19.96], [2.3, 6.9, 19.96], [2.35, 6.9, 23.12], [9.2, 4.59, 23.11], [2.07, 4.15, 26.21], [4.13, 6.59, 26.61], [4.6, 0.01, 7.09], [6.9, 2.3, 6.94], [6.91, 2.3, 10.06], [4.6, 9.2, 10.16], [4.6, 0.0, 13.45], [6.9, 2.3, 13.45], [6.9, 2.3, 16.71], [4.6, 0.0, 16.71], [4.6, 0.0, 19.96], [6.9, 2.3, 19.96], [6.93, 2.31, 23.11], [4.6, 9.2, 23.15], [6.83, 8.36, 26.25], [8.52, 1.97, 26.6], [4.6, 4.61, 7.09], [6.9, 6.9, 6.94], [6.91, 6.9, 10.06], [4.6, 4.6, 10.16], [4.6, 4.6, 13.45], [6.9, 6.9, 13.45], [6.9, 6.9, 16.71], [4.6, 4.6, 16.71], [4.6, 4.6, 19.96], [6.9, 6.9, 19.96], [6.91, 6.94, 23.18], [4.6, 4.6, 23.06], [7.06, 5.03, 26.2], [0.61, 7.21, 26.61], [6.41, 5.5, 38.81], [3.65, 6.42, 38.81], [4.57, 4.58, 39.14], [4.57, 4.58, 36.95], [5.49, 7.34, 36.95], [6.41, 5.5, 34.9], [3.65, 6.42, 34.9], [4.57, 4.58, 34.9], [4.57, 4.58, 32.86], [5.48, 7.36, 32.87], [6.38, 5.58, 30.86], [3.62, 6.4, 30.82], [4.57, 4.58, 30.79], [4.57, 4.59, 28.69], [5.57, 7.4, 28.88], [8.25, 1.82, 38.81], [5.49, 2.74, 38.81], [6.41, 0.9, 39.14], [6.41, 0.9, 36.95], [7.33, 3.66, 36.95], [8.25, 1.82, 34.9], [5.49, 2.74, 34.9], [6.41, 0.9, 34.9], [6.4, 0.91, 32.86], [7.32, 3.67, 32.88], [8.24, 1.85, 30.88], [5.52, 2.77, 30.82], [6.4, 0.92, 30.78], [6.5, 1.07, 28.67], [7.36, 3.79, 28.96], [2.73, 3.66, 38.81], [9.17, 4.58, 38.81], [0.89, 2.74, 39.14], [0.89, 2.74, 36.95], [1.81, 5.5, 36.95], [2.73, 3.66, 34.9], [9.17, 4.58, 34.9], [0.89, 2.74, 34.9], [0.9, 2.73, 32.88], [1.82, 5.49, 32.88], [2.76, 3.59, 30.85], [9.17, 4.59, 30.89], [0.89, 2.73, 30.85], [0.85, 2.72, 28.79], [1.78, 5.38, 28.96], [4.57, 9.18, 38.81], [1.81, 0.9, 38.81], [2.73, 8.26, 39.14], [2.73, 8.26, 36.95], [3.65, 1.82, 36.95], [4.57, 9.18, 34.9], [1.81, 0.9, 34.9], [2.73, 8.26, 34.9], [2.75, 8.26, 32.86], [3.66, 1.8, 32.86], [4.57, 9.19, 30.73], [1.78, 0.85, 30.85], [2.73, 8.25, 30.78], [2.65, 8.11, 28.67], [3.57, 1.77, 28.88], [0.89, 7.34, 38.81], [7.33, 8.26, 38.81], [8.25, 6.42, 39.14], [8.25, 6.42, 36.95], [9.18, 9.18, 36.95], [0.89, 7.34, 34.9], [7.33, 8.26, 34.9], [8.25, 6.42, 34.9], [8.24, 6.44, 32.88], [9.17, 9.18, 32.88], [0.9, 7.32, 30.89], [7.37, 8.32, 30.85], [8.24, 6.44, 30.85], [8.3, 6.45, 28.79], [9.17, 9.19, 28.98]], "relaxed_positions_A": [[9.2, 0.01, 7.09], [2.3, 2.3, 6.94], [2.3, 2.3, 10.06], [9.2, 9.2, 10.16], [0.0, 0.0, 13.45], [2.3, 2.3, 13.45], [2.3, 2.3, 16.71], [0.0, 0.0, 16.71], [0.0, 0.0, 19.96], [2.3, 2.3, 19.96], [2.31, 2.31, 23.09], [0.01, -0.0, 23.04], [2.27, 0.75, 26.24], [4.98, 2.56, 26.59], [9.2, 4.61, 7.09], [2.3, 6.9, 6.94], [2.3, 6.9, 10.06], [9.2, 4.6, 10.16], [0.0, 4.6, 13.45], [2.3, 6.9, 13.45], [2.3, 6.9, 16.71], [0.0, 4.6, 16.71], [0.0, 4.6, 19.96], [2.3, 6.9, 19.96], [2.33, 6.9, 23.07], [9.2, 4.6, 23.16], [2.14, 4.08, 26.23], [4.16, 6.62, 26.58], [4.6, 0.01, 7.09], [6.9, 2.3, 6.94], [6.91, 2.3, 10.06], [4.6, 9.2, 10.16], [4.6, 0.0, 13.45], [6.9, 2.3, 13.45], [6.9, 2.3, 16.71], [4.6, 0.0, 16.71], [4.6, 0.0, 19.96], [6.9, 2.3, 19.96], [6.91, 2.29, 23.07], [4.6, 9.2, 23.19], [6.87, 8.42, 26.24], [8.58, 1.99, 26.63], [4.6, 4.61, 7.09], [6.9, 6.9, 6.94], [6.91, 6.9, 10.06], [4.6, 4.6, 10.16], [4.6, 4.6, 13.45], [6.9, 6.9, 13.45], [6.9, 6.9, 16.71], [4.6, 4.6, 16.71], [4.6, 4.6, 19.96], [6.9, 6.9, 19.96], [6.92, 6.91, 23.09], [4.61, 4.6, 23.07], [7.0, 5.1, 26.22], [0.56, 7.19, 26.64], [6.41, 5.51, 38.87], [3.65, 6.42, 38.87], [4.57, 4.58, 39.2], [4.57, 4.59, 37.01], [5.49, 7.35, 37.01], [6.41, 5.5, 34.96], [3.65, 6.43, 34.96], [4.57, 4.59, 34.96], [4.57, 4.58, 32.89], [5.48, 7.36, 32.89], [6.37, 5.59, 30.86], [3.61, 6.39, 30.82], [4.57, 4.59, 30.8], [4.57, 4.59, 28.7], [5.55, 7.39, 28.87], [8.25, 1.82, 38.87], [5.49, 2.74, 38.87], [6.41, 0.9, 39.2], [6.41, 0.91, 37.01], [7.33, 3.67, 37.01], [8.25, 1.82, 34.96], [5.49, 2.75, 34.96], [6.41, 0.91, 34.96], [6.36, 0.91, 32.9], [7.32, 3.67, 32.91], [8.24, 1.84, 30.91], [5.53, 2.78, 30.82], [6.4, 0.93, 30.81], [6.44, 1.09, 28.73], [7.37, 3.77, 28.95], [2.73, 3.66, 38.87], [9.17, 4.58, 38.87], [0.89, 2.74, 39.2], [0.89, 2.75, 37.01], [1.81, 5.51, 37.01], [2.73, 3.66, 34.96], [9.17, 4.59, 34.96], [0.89, 2.75, 34.96], [0.92, 2.75, 32.93], [1.82, 5.5, 32.91], [2.77, 3.59, 30.86], [9.17, 4.59, 30.92], [0.89, 2.73, 30.89], [0.89, 2.74, 28.84], [1.77, 5.4, 28.95], [4.57, 9.19, 38.87], [1.81, 0.9, 38.87], [2.73, 8.27, 39.2], [2.73, 8.27, 37.01], [3.65, 1.82, 37.01], [4.57, 9.19, 34.96], [1.81, 0.91, 34.96], [2.73, 8.27, 34.96], [2.78, 8.27, 32.9], [3.65, 1.82, 32.89], [4.57, 9.19, 30.77], [1.79, 0.86, 30.89], [2.74, 8.25, 30.81], [2.7, 8.09, 28.73], [3.59, 1.78, 28.86], [0.89, 7.35, 38.87], [7.33, 8.27, 38.87], [8.25, 6.43, 39.2], [8.25, 6.43, 37.01], [9.17, 9.19, 37.01], [0.89, 7.35, 34.96], [7.33, 8.27, 34.96], [8.25, 6.43, 34.96], [8.22, 6.42, 32.93], [9.17, 9.19, 32.92], [0.9, 7.33, 30.91], [7.35, 8.31, 30.89], [8.25, 6.44, 30.89], [8.25, 6.44, 28.84], [9.17, 9.19, 28.96]], "largest_force_eV_per_A": 0.03}, "notes_on_the_results": {"warnings": ["Spin–orbit coupling may close or invert PbTe's gap, so its edges may be out by a few tenths of an eV.", "The joined cell has rearranged, moving an atom of Te in PbTe by 2.9 Å, and another search could end elsewhere.", "The comparison with measurements had no search of the whole zone, and took every spin–orbit shift from r²SCAN, so it doesn't test how the edges of PbTe are found here.", "Another pair of endings ties with the first, in this ranking or in the potential's alone, so its values could have come first."], "why_null": "Values of electron_barrier_eV, hole_barrier_eV, interface_dipole_eV and other_endings that aren't known to be sound are left out."}, "run_times": ["structure search with the learned potential PET-MAD and D3 (131 atoms): 253 s on 16 vCPUs (AMD EPYC).", "r²SCAN+rVV10 potentials and edges of a bulk crystal in our DFT code (2 atoms): 8 s on 16 vCPUs (Intel Xeon).", "HSE06 band edges of a bulk crystal in our DFT code (2 atoms): 7 s on 16 vCPUs (AMD EPYC).", "r²SCAN+rVV10 relaxation of a slab in our DFT code, 5 runs (56 to 131 atoms): 27 to 387 s each on 16 vCPUs (AMD EPYC, Intel Xeon).", "r²SCAN+rVV10 single point of a slab in our DFT code, 5 runs (56 to 131 atoms): 30 to 291 s each on 16 vCPUs (AMD EPYC).", "HSE06 band edges of PbTe, at listed points and over the zone, in our DFT code (2 atoms): 8 s on 16 vCPUs (AMD EPYC).", "HSE06 band edges of PbTe over the zone, without and with spin–orbit coupling, each started from r²SCAN, in our DFT code (2 atoms): 23 s on 16 vCPUs (Intel Xeon)."]}